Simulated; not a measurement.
{"series": "Selective deposition: HfCp(OMe)₃ [(cyclopentadienyl)trimethoxohafnium] on a layer of Hacac [acetylacetone (enol)] on each surface", "what_changes": "the surface", "about": "These values are gathered from the members' own records, and the series may have further members that aren't given here. A pair of members is compared in the methods that have both. The methods disagree on it if two put it in opposite orders, each by more than any stated margin, and it's otherwise too close to tell if one is within that margin. Signs are counted likewise. A percentage is null where the mean size is within the margin. Agreement between methods doesn't show that they're right.", "quantities": [{"quantity": "the whole precursor's adsorption energy on the full layer, in eV", "methods_and_checks": ["Plane-wave PAW DFT on slabs in the DFT code. Learned potentials proposed the structures, r²SCAN+rVV10 converged them, and any other method is a single point on those. Energies have no zero-point terms. Each member has the fastest of its searched reactions, by transition-state theory at 250 °C and 10 Pa, so the sort can change along the series. A product can fall back until its by-product leaves, or until a further step uses it up, which is assumed to take a second. An H atom that splits off an arriving molecule on a metal is assumed not to return. The layer is one packing in a small periodic cell, on an ideal slab, and a missing molecule repeats in every cell. A real layer has a range of gaps, and boundaries and dirt, and can spread aside to make room. A co-reactant can also change it, as by hydrolysing a silane's remaining ligands. So these numbers don't say whether a real film grows. No barrier in a layer has been checked against a measurement. Forty cases on layers were searched again, from another seed and with twice the effort. In r²SCAN+rVV10, 76 bound states moved by 0.06 eV on average (5% of the binding), and three were lower by 0.2 to 0.9 eV. 126 reactions' tops moved by 0.15 eV (13% of their mean distance from the gas's level): 12 were lower by 0.2 to 1.3 eV, and 14 higher by 0.2 to 1.0. So the fastest rate at 250 °C moved over a hundredfold on 17 of 75 faces. Both searches share their potentials and their rules for sites, and can miss the same path. These are calculated steps on ideal slabs, and no forecast of whether or where a film grows, even where the methods agree. A rule that we built on such steps called 22 of 50 published cases of selective deposition rightly (44%), where always saying “no selectivity” gets 25."], "members": [{"member": "amorphous HfO₂ with 6.7 OH per nm²", "r²SCAN+rVV10": -0.73, "rev-vdW-DF2": -0.58, "optB88-vdW": -0.91, "HSE06-D3(BJ)": -0.72, "ωB97M-V": -0.84}, {"member": "amorphous Si₃N₄ with 4.3 NH₂ and 4.3 NH per nm²", "r²SCAN+rVV10": -0.87, "rev-vdW-DF2": -0.78, "optB88-vdW": -1.1, "HSE06-D3(BJ)": -0.88, "ωB97M-V": -0.93}, {"member": "bare Ru(0001)", "r²SCAN+rVV10": -0.91, "rev-vdW-DF2": -0.75, "optB88-vdW": -1.04}, {"member": "bare W(110)", "r²SCAN+rVV10": -0.66, "rev-vdW-DF2": -0.55, "optB88-vdW": -0.78}]}, {"quantity": "the whole precursor's adsorption energy on the layer with one molecule missing, in eV", "methods_and_checks": ["Plane-wave PAW DFT on slabs in the DFT code. Learned potentials proposed the structures, r²SCAN+rVV10 converged them, and any other method is a single point on those. Energies have no zero-point terms. Each member has the fastest of its searched reactions, by transition-state theory at 250 °C and 10 Pa, so the sort can change along the series. A product can fall back until its by-product leaves, or until a further step uses it up, which is assumed to take a second. An H atom that splits off an arriving molecule on a metal is assumed not to return. The layer is one packing in a small periodic cell, on an ideal slab, and a missing molecule repeats in every cell. A real layer has a range of gaps, and boundaries and dirt, and can spread aside to make room. A co-reactant can also change it, as by hydrolysing a silane's remaining ligands. So these numbers don't say whether a real film grows. No barrier in a layer has been checked against a measurement. Forty cases on layers were searched again, from another seed and with twice the effort. In r²SCAN+rVV10, 76 bound states moved by 0.06 eV on average (5% of the binding), and three were lower by 0.2 to 0.9 eV. 126 reactions' tops moved by 0.15 eV (13% of their mean distance from the gas's level): 12 were lower by 0.2 to 1.3 eV, and 14 higher by 0.2 to 1.0. So the fastest rate at 250 °C moved over a hundredfold on 17 of 75 faces. Both searches share their potentials and their rules for sites, and can miss the same path. These are calculated steps on ideal slabs, and no forecast of whether or where a film grows, even where the methods agree. A rule that we built on such steps called 22 of 50 published cases of selective deposition rightly (44%), where always saying “no selectivity” gets 25."], "members": [{"member": "amorphous HfO₂ with 6.7 OH per nm²", "r²SCAN+rVV10": -0.88, "rev-vdW-DF2": -0.71, "optB88-vdW": -1.09, "HSE06-D3(BJ)": -0.95, "ωB97M-V": -1.01}, {"member": "amorphous Si₃N₄ with 4.3 NH₂ and 4.3 NH per nm²", "r²SCAN+rVV10": -0.87, "rev-vdW-DF2": -0.68, "optB88-vdW": -0.98, "HSE06-D3(BJ)": -0.71, "ωB97M-V": -0.84}, {"member": "bare Ru(0001)", "r²SCAN+rVV10": -1.21, "rev-vdW-DF2": -0.79, "optB88-vdW": -1.11}, {"member": "bare W(110)", "r²SCAN+rVV10": -2.23, "rev-vdW-DF2": -1.88, "optB88-vdW": -1.88}]}, {"quantity": "the energy of the fastest reaction's top on the layer with one molecule missing, from the reactants, in eV"}, {"quantity": "the energy of the fastest reaction's top on the full layer, from the reactants, in eV"}]}